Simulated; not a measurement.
{"formula": "NbBeSi", "space_group": "Pnma", "property": "Bader charges", "method": {"name": "r²SCAN, with Bader's analysis of the density", "program": "our DFT code", "known_error": "In our tests on over 100 crystals, our DFT code's and VASP's mean charges of an element differed by 0.01 e in the median, and by about 0.3 e at most, in perchlorates, where our DFT code's match a calculation with all the electrons."}, "notes": ["A Bader charge is not an oxidation state: in a salt it's usually smaller, and in an alloy it also counts how the atoms share the space.", "Our own script averages the atoms' charges, and gives any maximum of the density on a bond between two like atoms of a non-metal or metalloid to those atoms.", "Electrons between the atoms, as in an electride, count as an atom's unless the density has a maximum there."], "structure": {"cell": {"a": 6.031, "b": 3.628, "c": 6.909}, "sites": [["Nb", "4c", -0.0059, 0.25, 0.1904], ["Be", "4c", 0.2087, 0.25, 0.6006], ["Si", "4c", 0.3113, 0.25, 0.9198]], "relaxed_in": "r²SCAN", "starting_structure": "a guess, made by putting other elements into another crystal's structure, and relaxing or resizing it with learned potentials"}, "values": {"mean_charges_e": {"Nb": 0.85, "Be": 1.27, "Si": -2.13}, "mean_basin_volumes_Å3": {"Nb": 14.3, "Be": 3.1, "Si": 20.4}}, "ground_state": {"method": "r²SCAN", "program": "our DFT code", "energy_above_hull_meV_per_atom": 6, "magnetic_order": "none"}, "run_times": {"this_property": ["Our DFT code, r²SCAN single point with Bader charges (12 atoms, 588 k-points): 57 s on 4 vCPUs (Intel Xeon)."]}}